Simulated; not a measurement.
{"material": "Pnma ZrGe(001) on P6₃mc BeO(10-10)", "family": "metals on semiconductors and insulators", "design": {"substrate": "BeO", "film": "ZrGe", "fit": 1}, "method": "One abrupt interface between two stoichiometric slabs in vacuum, at 0 K, with the film strained to the substrate. Indices are on the axes of each space group's standard setting. Each crystal was relaxed beforehand in r²SCAN+rVV10 in VASP. The learned potential PET-MAD ranked its faces and endings, and with D3 chose the arrangement, and but for magnetic metals and some other magnets set the film's thinning and inner displacements and each slab's far face, which DFT holds as they are. r²SCAN+rVV10 in our DFT code (PAW, 480 eV, dipole correction) relaxed up to 6 Å on each side of the interface, and the same atoms of each slab alone, for up to three pairs of endings. The values are those of the pair with the highest work of separation less the cost of its two cuts, which is the potential's less what the bare slabs gain in DFT. Band edges are those of the unstrained bulk crystals in HSE06, plus any spin–orbit shift from r²SCAN in VASP, lined up by the atoms' potentials in each slab's middle, and followed to the interface along any field there.", "check_against_measurements": {"summary": "The barriers were compared with published measurements on 249 pairs, whatever face was measured and with a pair's two barriers related by its measured gap, and were 0.45 eV off for electrons and 0.53 for holes (root mean square), with the largest misses on wide gaps. Their differences between two substrates under one metal beat predicting none, though for electrons only narrowly without the gaps of over 5 eV, but those between two metals on one substrate didn't: they were 0.44 eV off against 0.38, though 70% of those measured at 0.2 eV or more had the right sign. The works were compared with those of 62 pairs, mostly from liquid drops on ceramics or glass and then raised by 28% (the median by which the solid metals' calculated surface energies exceed their liquids' measured surface tensions), and were 0.76 J/m² too high on average, most of all on nitrides, SiC and diamond, and their differences were worse than predicting none (1.04 against 0.54 J/m²). The dipole is unchecked. Where two metals' barriers were calculated to differ by 0.65 eV or more, the measured difference was typically a third of that, so a ranking of metals is the calculation's, and may not hold in real contacts. The 25 electron barriers that were calculated at 0.6 eV or less, with 1.5 eV or more for holes, were 0.5 eV too low on average. About a fifth of the library was added after this comparison: most of its magnets, ordered alloys and semimetals, every crystal of over 24 atoms, and those with Pr, Nd or a noble gas. Eleven electron barriers with those metals, seven of them Cr's, were then 0.77 eV off, or 0.43 without Cr on BN, which was 2.2 eV too low. Three more were stopped unfinished.", "properties": {"electron barrier": {"bar": "missed, with an error in a change of substrate of 0.63 eV, against a bar of 0.40 and 1.31 for predicting no change", "least_change_taken_as_resolved": "0.65 eV"}, "hole barrier": {"bar": "missed, with an error in a change of substrate of 0.80 eV, against a bar of 0.40 and 1.71 for predicting no change", "least_change_taken_as_resolved": "0.8 eV"}}, "failed": {"a barrier's change between two metals on one substrate": "an error of 0.44 eV, against a bar of 0.40 and 0.38 for predicting no change", "work of separation": "an error in a change of 1.04 J/m², against a bar of 0.45 and 0.54 for predicting no change"}}, "known_limit": "Against measurements of liquid metals on crystals with a gap, this method's works of separation did worse than predicting no change. They are those of ideal, clean faces, and can be many times the measured ones, above all on diamond, SiC and nitrides.", "warnings": ["Nothing tests how far the two crystals would react in time, or whether this interface could be grown. Other faces, endings or oxygen contents can give very different values."], "substrate": {"formula": "BeO", "space_group": "P6_3mc", "lattice_lengths_A": [2.689, 2.689, 4.366], "face": "(10-10)", "cells_in_the_ending": 1, "outer_planes_before_relaxing": "BeO, BeO at 0.8 Å, BeO at 2.3 Å", "on_the_relaxed_bare_face": "each element's outermost atom lies at a depth of 0.0 Å for O and 0.2 Å for Be", "hse06_gap_eV": 9.59, "r2scan_rvv10_gap_without_spin_orbit_coupling_eV": 8.51, "spin_orbit_coupling_included": false, "bare_ionisation_energy_eV": 8.48, "bare_electron_affinity_eV": -1.11}, "film": {"formula": "ZrGe", "space_group": "Pnma", "lattice_lengths_A": [7.081, 3.903, 5.399], "face": "(001)", "cells_in_the_ending": 1, "outer_planes_before_relaxing": "ZrGe, ZrGe at 1.2 Å, ZrGe at 2.8 Å", "on_the_relaxed_bare_face": "each element's outermost atom lies at a depth of 0.0 Å for Ge and 0.1 Å for Zr", "note": "The lattice lengths are the unstrained crystal's, and the bare levels the strained film's.", "bare_work_function_eV": 3.86}, "fit": "3 cells of ZrGe(001) on 7 of BeO(10-10), with [100] along [2-423], in 82.2 Å² and 256 atoms; the film is strained by +3.3% and −4.0% in the plane and +0.3% along its normal", "values": {"electron_barrier_eV": 4.35, "hole_barrier_eV": 5.24, "work_of_separation_J_per_m2": 0.69, "shortest_distance_across_A": 2.47, "interface_dipole_eV": 0.62}, "standard_errors": {}, "definitions": {"electron_barrier_eV": "The substrate's conduction edge less the Fermi level.", "hole_barrier_eV": "The Fermi level less the substrate's valence edge.", "work_of_separation_J_per_m2": "The energy to part the interface into two relaxed slabs, with the film still strained.", "shortest_distance_across_A": "The shortest distance between an atom of the substrate and one of the film.", "interface_dipole_eV": "How far joining raises the film's levels against the substrate's, from where a common vacuum level puts them."}, "search": ["the learned potential PET-MAD, with D3's dispersion, relaxed 32 placings, and has a work of separation of 0.97 J/m² for this one", "BeO ends, before relaxing and in one cell of its face, in BeO, BeO at 0.8 Å, BeO at 2.3 Å", "ZrGe ends, before relaxing and in one cell of its face, in ZrGe, ZrGe at 1.2 Å, ZrGe at 2.8 Å"], "other_endings": [], "bonding": "shortest distance across 2.47 Å (Zr–O, the film's atom first); contacts within 1.17 times their covalent radii and 0.7 Å of both atoms' shortest: Zr–O 6.1 per nm² at 2.47–2.53 Å, Zr–Be 8.5 per nm² at 2.82–3.15 Å", "structure": {"cell_A": [[-5.377, 4.366, 0.0], [-8.066, -8.732, 0.0], [0.0, 0.0, 43.2]], "symbols": "Be O Be O Be O Be O Be O Be O Be O Be O Be O Be O Be O Be O Be O Be O Be O Be O Be O Be O Be O Be O Be O Be O Be O Be O Be O Be O Be O Be O Be O Be O Be O Be O Be O Be O Be O Be O Be O Be O Be O Be O Be O Be O Be O Be O Be O Be O Be O Be O Be O Be O Be O Be O Be O Be O Be O Be O Be O Be O Be O Be O Be O Be O Be O Be O Be O Be O Be O Be O Be O Be O Be O Be O Be O Be O Be O Be O Be O Be O Be O Be O Be O Be O Be O Be O Be O Be O Be O Be O Be O Be O Be O Be O Be O Be O Be O Be O Be O Be O Zr Ge Ge Zr Zr Ge Ge Zr Zr Ge Ge Zr Zr Ge Ge Zr Zr Ge Ge Zr Zr Ge Ge Zr Zr Ge Ge Zr Zr Ge Ge Zr Zr Ge Ge Zr Zr Ge Ge Zr Zr Ge Ge Zr Zr Ge Ge Zr Zr Ge Ge Zr Zr Ge Ge Zr Zr Ge Ge Zr", "substrate_atoms": 196, "positions_from_the_learned_potential_A": [[-8.07, -0.14, 7.37], [-8.07, -1.62, 7.15], [-9.41, -2.17, 7.78], [-9.41, -3.83, 7.85], [-9.41, -0.02, 9.47], [-9.41, -1.64, 9.44], [-8.07, -2.17, 10.19], [-8.07, -3.83, 10.2], [-8.07, -0.0, 11.75], [-8.07, -1.65, 11.75], [-9.41, -2.18, 12.53], [-9.41, -3.83, 12.53], [-9.41, -0.0, 14.08], [-9.41, -1.65, 14.08], [-8.07, -2.18, 14.86], [-8.07, -3.83, 14.86], [-8.07, -0.0, 16.41], [-8.07, -1.65, 16.41], [-9.41, -2.18, 17.19], [-9.41, -3.83, 17.19], [-4.04, -4.35, 18.73], [-9.42, -1.64, 18.77], [-10.78, -2.2, 19.5], [-10.73, -3.85, 19.6], [-8.06, 0.05, 21.12], [-8.04, -1.58, 21.09], [-9.43, -2.15, 21.56], [-9.34, -3.63, 21.94], [-5.38, -0.14, 7.37], [-5.38, -1.62, 7.15], [-6.72, -2.17, 7.78], [-6.72, -3.83, 7.85], [-6.72, -0.02, 9.47], [-6.72, -1.64, 9.44], [-5.38, -2.17, 10.19], [-5.38, -3.83, 10.2], [-5.38, -0.0, 11.75], [-5.38, -1.65, 11.75], [-6.72, -2.18, 12.53], [-6.72, -3.83, 12.53], [-6.72, -0.0, 14.08], [-6.72, -1.65, 14.08], [-5.38, -2.18, 14.86], [-5.38, -3.83, 14.86], [-5.38, -0.0, 16.41], [-5.38, -1.65, 16.41], [-6.72, -2.18, 17.19], [-6.72, -3.83, 17.19], [-6.73, 0.01, 18.71], [-6.72, -1.64, 18.74], [-8.06, -2.18, 19.45], [-8.08, -3.81, 19.51], [-5.38, 0.02, 20.98], [-5.35, -1.61, 21.01], [-6.67, -2.2, 21.6], [-6.78, -3.71, 21.8], [-5.38, 4.23, 7.37], [-5.38, 2.74, 7.15], [-6.72, 2.2, 7.78], [-6.72, 0.54, 7.85], [-1.34, -0.02, 9.47], [-6.72, 2.72, 9.44], [-5.38, 2.19, 10.19], [-5.38, 0.54, 10.2], [-5.38, 4.37, 11.75], [-5.38, 2.72, 11.75], [-6.72, 2.18, 12.53], [-6.72, 0.53, 12.53], [-1.34, -0.0, 14.08], [-6.72, 2.72, 14.08], [-5.38, 2.18, 14.86], [-5.38, 0.53, 14.86], [-5.38, 4.37, 16.41], [-5.38, 2.72, 16.41], [-6.72, 2.18, 17.19], [-6.72, 0.53, 17.19], [-1.32, -0.01, 18.73], [-6.71, 2.73, 18.77], [-2.69, -2.2, 19.49], [-8.04, 0.55, 19.51], [-8.05, -8.68, 21.11], [-5.34, 2.74, 21.11], [-6.7, 2.1, 21.66], [-6.64, 0.56, 21.87], [-2.69, -0.14, 7.37], [-2.69, -1.62, 7.15], [-4.03, -2.17, 7.78], [-4.04, -3.83, 7.85], [-4.03, -0.02, 9.47], [-4.03, -1.64, 9.44], [-2.69, -2.17, 10.19], [-8.07, 0.54, 10.2], [-2.69, -0.0, 11.75], [-2.69, -1.65, 11.75], [-4.03, -2.18, 12.53], [-4.03, -3.83, 12.53], [-4.03, -0.0, 14.08], [-4.03, -1.65, 14.08], [-2.69, -2.18, 14.86], [-8.07, 0.53, 14.86], [-2.69, -0.0, 16.41], [-2.69, -1.65, 16.41], [-4.03, -2.18, 17.19], [-4.03, -3.83, 17.19], [-4.05, -0.02, 18.7], [-4.02, -1.64, 18.74], [-5.37, -2.21, 19.44], [-5.4, -3.82, 19.5], [-2.68, 0.01, 21.11], [-2.67, -1.65, 21.13], [-4.04, -2.28, 21.74], [-4.04, -3.8, 21.72], [-10.76, -4.51, 7.37], [-10.76, -5.99, 7.15], [-4.03, 2.2, 7.78], [-4.04, 0.54, 7.85], [-12.1, -4.38, 9.47], [-4.03, 2.72, 9.44], [-10.76, -6.54, 10.19], [-2.69, 0.54, 10.2], [-10.75, -4.37, 11.75], [-10.75, -6.02, 11.75], [-4.03, 2.18, 12.53], [-4.03, 0.53, 12.53], [-12.1, -4.37, 14.08], [-4.03, 2.72, 14.08], [-2.69, 2.18, 14.86], [-2.69, 0.53, 14.86], [-10.75, -4.37, 16.41], [-10.75, -6.02, 16.41], [-4.03, 2.18, 17.19], [-4.03, 0.53, 17.19], [-12.08, -4.34, 18.75], [-4.02, 2.73, 18.77], [-5.37, 2.19, 19.49], [-5.38, 0.56, 19.48], [-10.77, -4.28, 21.34], [-10.75, -5.89, 21.84], [-4.07, 2.1, 21.81], [-4.1, 0.54, 21.81], [-8.07, -4.51, 7.37], [-8.07, -5.99, 7.15], [-9.41, -6.54, 7.78], [-1.35, 0.54, 7.85], [-9.41, -4.38, 9.47], [-9.41, -6.01, 9.44], [-8.07, -6.54, 10.19], [-8.07, -8.2, 10.2], [-8.07, -4.37, 11.75], [-8.07, -6.02, 11.75], [-9.41, -6.55, 12.53], [-1.34, 0.53, 12.53], [-9.41, -4.37, 14.08], [-9.41, -6.02, 14.08], [-8.07, -6.55, 14.86], [-8.07, -8.2, 14.86], [-8.07, -4.37, 16.41], [-8.07, -6.02, 16.41], [-9.41, -6.55, 17.19], [-1.34, 0.53, 17.19], [-9.43, -4.34, 18.75], [-9.43, -6.01, 18.76], [-2.69, 2.06, 19.21], [-2.71, 0.54, 19.5], [-8.09, -4.3, 21.07], [-8.11, -5.94, 21.05], [-9.34, -6.65, 21.78], [-1.35, 0.58, 21.68], [-5.38, -4.51, 7.37], [-10.76, -1.62, 7.15], [-6.72, -6.54, 7.78], [-12.1, -3.83, 7.85], [-6.72, -4.38, 9.47], [-6.72, -6.01, 9.44], [-10.76, -2.17, 10.19], [-10.75, -3.83, 10.2], [-5.38, -4.37, 11.75], [-10.75, -1.65, 11.75], [-6.72, -6.55, 12.53], [-12.1, -3.83, 12.53], [-6.72, -4.37, 14.08], [-6.72, -6.02, 14.08], [-10.75, -2.18, 14.86], [-10.75, -3.83, 14.86], [-5.38, -4.37, 16.41], [-10.75, -1.65, 16.41], [-6.72, -6.55, 17.19], [-12.1, -3.83, 17.19], [-6.73, -4.36, 18.72], [-6.73, -6.02, 18.75], [-8.07, -6.57, 19.49], [-8.05, -8.19, 19.49], [-5.39, -4.31, 21.1], [-10.8, -1.58, 21.11], [-6.78, -6.56, 21.73], [-12.14, -3.71, 21.82], [-2.48, -2.35, 35.96], [-7.82, -0.6, 36.05], [-5.22, -2.66, 35.44], [-5.31, -0.06, 34.84], [-8.56, 0.04, 33.41], [-3.32, -1.64, 33.37], [-5.99, 0.51, 32.25], [-5.84, -2.16, 32.15], [-2.6, -2.24, 30.75], [-7.84, -0.55, 30.64], [-5.15, -2.74, 29.55], [-5.29, -0.06, 29.44], [-8.51, 0.01, 27.99], [-3.3, -1.69, 27.93], [-6.0, 0.52, 26.76], [-5.87, -2.13, 26.77], [-2.65, -2.28, 25.34], [-7.91, -0.64, 24.9], [-5.14, -2.65, 24.14], [-5.24, 0.02, 23.82], [-5.17, -5.26, 35.96], [-10.51, -3.51, 36.05], [-7.91, -5.57, 35.44], [-7.99, -2.97, 34.84], [-11.25, -2.87, 33.41], [-6.01, -4.56, 33.37], [-8.68, -2.4, 32.25], [-8.53, -5.07, 32.15], [-5.29, -5.16, 30.75], [-10.53, -3.46, 30.64], [-7.84, -5.65, 29.55], [-7.97, -2.97, 29.44], [-11.2, -2.87, 28.03], [-5.97, -4.57, 27.93], [-8.67, -2.4, 26.77], [-8.54, -5.07, 26.76], [-5.32, -5.09, 25.35], [-10.58, -3.39, 25.12], [-7.78, -5.85, 24.16], [-7.95, -3.27, 23.91], [-7.86, -8.17, 35.96], [-5.14, 2.31, 36.05], [-2.54, 0.25, 35.44], [-10.68, -5.88, 34.84], [-5.87, 2.95, 33.41], [-8.7, -7.47, 33.37], [-11.37, -5.31, 32.25], [-3.15, 0.75, 32.15], [-7.97, -8.07, 30.75], [-5.15, 2.36, 30.64], [-2.46, 0.18, 29.55], [-10.66, -5.88, 29.44], [-5.85, 2.91, 28.01], [-8.68, -7.5, 28.0], [-11.37, -5.29, 26.88], [-3.21, 0.78, 26.84], [-8.02, -8.11, 25.48], [-5.3, 2.44, 24.81], [-2.4, 0.13, 24.3], [-10.62, -5.93, 24.23]], "relaxed_positions_A": [[-8.07, -0.14, 7.37], [-8.07, -1.62, 7.15], [-9.41, -2.17, 7.78], [-9.41, -3.83, 7.85], [-9.41, -0.02, 9.47], [-9.41, -1.64, 9.44], [-8.07, -2.17, 10.19], [-8.07, -3.83, 10.2], [-8.07, -0.0, 11.75], [-8.07, -1.65, 11.75], [-9.41, -2.18, 12.53], [-9.41, -3.83, 12.53], [-9.41, -0.0, 14.08], [-9.41, -1.65, 14.08], [-8.07, -2.18, 14.86], [-8.07, -3.83, 14.86], [-8.07, -0.0, 16.41], [-8.07, -1.65, 16.41], [-9.41, -2.18, 17.19], [-9.41, -3.83, 17.19], [-4.04, -4.36, 18.76], [-9.42, -1.65, 18.75], [-10.78, -2.2, 19.53], [-10.74, -3.85, 19.58], [-8.06, 0.04, 21.14], [-8.04, -1.59, 21.06], [-9.42, -2.14, 21.62], [-9.35, -3.64, 21.93], [-5.38, -0.14, 7.37], [-5.38, -1.62, 7.15], [-6.72, -2.17, 7.78], [-6.72, -3.83, 7.85], [-6.72, -0.02, 9.47], [-6.72, -1.64, 9.44], [-5.38, -2.17, 10.19], [-5.38, -3.83, 10.2], [-5.38, -0.0, 11.75], [-5.38, -1.65, 11.75], [-6.72, -2.18, 12.53], [-6.72, -3.83, 12.53], [-6.72, -0.0, 14.08], [-6.72, -1.65, 14.08], [-5.38, -2.18, 14.86], [-5.38, -3.83, 14.86], [-5.38, -0.0, 16.41], [-5.38, -1.65, 16.41], [-6.72, -2.18, 17.19], [-6.72, -3.83, 17.19], [-6.73, 0.01, 18.73], [-6.72, -1.64, 18.73], [-8.06, -2.18, 19.48], [-8.08, -3.82, 19.51], [-5.38, 0.0, 21.0], [-5.36, -1.63, 21.01], [-6.67, -2.2, 21.68], [-6.78, -3.73, 21.78], [-5.38, 4.23, 7.37], [-5.38, 2.74, 7.15], [-6.72, 2.2, 7.78], [-6.72, 0.54, 7.85], [-1.34, -0.02, 9.47], [-6.72, 2.72, 9.44], [-5.38, 2.19, 10.19], [-5.38, 0.54, 10.2], [-5.38, 4.37, 11.75], [-5.38, 2.72, 11.75], [-6.72, 2.18, 12.53], [-6.72, 0.53, 12.53], [-1.34, -0.0, 14.08], [-6.72, 2.72, 14.08], [-5.38, 2.18, 14.86], [-5.38, 0.53, 14.86], [-5.38, 4.37, 16.41], [-5.38, 2.72, 16.41], [-6.72, 2.18, 17.19], [-6.72, 0.53, 17.19], [-1.32, -0.01, 18.76], [-6.71, 2.72, 18.76], [-2.69, -2.19, 19.51], [-8.05, 0.54, 19.5], [-8.04, -8.7, 21.16], [-5.35, 2.72, 21.12], [-6.7, 2.09, 21.71], [-6.66, 0.55, 21.84], [-2.69, -0.14, 7.37], [-2.69, -1.62, 7.15], [-4.03, -2.17, 7.78], [-4.04, -3.83, 7.85], [-4.03, -0.02, 9.47], [-4.03, -1.64, 9.44], [-2.69, -2.17, 10.19], [-8.07, 0.54, 10.2], [-2.69, -0.0, 11.75], [-2.69, -1.65, 11.75], [-4.03, -2.18, 12.53], [-4.03, -3.83, 12.53], [-4.03, -0.0, 14.08], [-4.03, -1.65, 14.08], [-2.69, -2.18, 14.86], [-8.07, 0.53, 14.86], [-2.69, -0.0, 16.41], [-2.69, -1.65, 16.41], [-4.03, -2.18, 17.19], [-4.03, -3.83, 17.19], [-4.04, -0.01, 18.73], [-4.02, -1.65, 18.73], [-5.37, -2.21, 19.47], [-5.4, -3.83, 19.49], [-2.68, -0.0, 21.17], [-2.67, -1.66, 21.13], [-4.05, -2.29, 21.75], [-4.03, -3.82, 21.73], [-10.76, -4.51, 7.37], [-10.76, -5.99, 7.15], [-4.03, 2.2, 7.78], [-4.04, 0.54, 7.85], [-12.1, -4.38, 9.47], [-4.03, 2.72, 9.44], [-10.76, -6.54, 10.19], [-2.69, 0.54, 10.2], [-10.75, -4.37, 11.75], [-10.75, -6.02, 11.75], [-4.03, 2.18, 12.53], [-4.03, 0.53, 12.53], [-12.1, -4.37, 14.08], [-4.03, 2.72, 14.08], [-2.69, 2.18, 14.86], [-2.69, 0.53, 14.86], [-10.75, -4.37, 16.41], [-10.75, -6.02, 16.41], [-4.03, 2.18, 17.19], [-4.03, 0.53, 17.19], [-12.07, -4.34, 18.78], [-4.01, 2.72, 18.76], [-5.37, 2.19, 19.53], [-5.38, 0.55, 19.47], [-10.75, -4.31, 21.42], [-10.74, -5.92, 21.78], [-4.08, 2.06, 21.89], [-4.1, 0.5, 21.79], [-8.07, -4.51, 7.37], [-8.07, -5.99, 7.15], [-9.41, -6.54, 7.78], [-1.35, 0.54, 7.85], [-9.41, -4.38, 9.47], [-9.41, -6.01, 9.44], [-8.07, -6.54, 10.19], [-8.07, -8.2, 10.2], [-8.07, -4.37, 11.75], [-8.07, -6.02, 11.75], [-9.41, -6.55, 12.53], [-1.34, 0.53, 12.53], [-9.41, -4.37, 14.08], [-9.41, -6.02, 14.08], [-8.07, -6.55, 14.86], [-8.07, -8.2, 14.86], [-8.07, -4.37, 16.41], [-8.07, -6.02, 16.41], [-9.41, -6.55, 17.19], [-1.34, 0.53, 17.19], [-9.43, -4.34, 18.77], [-9.43, -6.02, 18.75], [-2.68, 2.08, 19.29], [-2.71, 0.53, 19.5], [-8.09, -4.31, 21.1], [-8.1, -5.96, 21.06], [-9.32, -6.66, 21.85], [-1.34, 0.56, 21.7], [-5.38, -4.51, 7.37], [-10.76, -1.62, 7.15], [-6.72, -6.54, 7.78], [-12.1, -3.83, 7.85], [-6.72, -4.38, 9.47], [-6.72, -6.01, 9.44], [-10.76, -2.17, 10.19], [-10.75, -3.83, 10.2], [-5.38, -4.37, 11.75], [-10.75, -1.65, 11.75], [-6.72, -6.55, 12.53], [-12.1, -3.83, 12.53], [-6.72, -4.37, 14.08], [-6.72, -6.02, 14.08], [-10.75, -2.18, 14.86], [-10.75, -3.83, 14.86], [-5.38, -4.37, 16.41], [-10.75, -1.65, 16.41], [-6.72, -6.55, 17.19], [-12.1, -3.83, 17.19], [-6.73, -4.36, 18.75], [-6.73, -6.02, 18.74], [-8.06, -6.57, 19.52], [-8.05, -8.2, 19.5], [-5.4, -4.32, 21.14], [-10.8, -1.6, 21.12], [-6.78, -6.57, 21.79], [-12.13, -3.73, 21.85], [-2.56, -2.31, 35.98], [-7.91, -0.57, 36.07], [-5.31, -2.62, 35.46], [-5.39, -0.03, 34.86], [-8.64, 0.07, 33.44], [-3.41, -1.61, 33.39], [-6.07, 0.55, 32.27], [-5.93, -2.12, 32.17], [-2.68, -2.21, 30.77], [-7.92, -0.52, 30.66], [-5.23, -2.7, 29.57], [-5.37, -0.03, 29.46], [-8.58, 0.03, 27.99], [-3.38, -1.66, 27.94], [-6.08, 0.57, 26.76], [-5.96, -2.09, 26.79], [-2.75, -2.28, 25.35], [-8.01, -0.62, 24.8], [-5.22, -2.66, 24.21], [-5.32, -0.04, 23.88], [-5.25, -5.23, 35.98], [-10.6, -3.48, 36.07], [-8.0, -5.53, 35.46], [-8.08, -2.94, 34.86], [-11.33, -2.84, 33.44], [-6.09, -4.52, 33.39], [-8.76, -2.37, 32.27], [-8.61, -5.03, 32.17], [-5.37, -5.12, 30.77], [-10.61, -3.43, 30.66], [-7.92, -5.61, 29.57], [-8.06, -2.94, 29.46], [-11.24, -2.85, 28.04], [-6.05, -4.54, 27.93], [-8.73, -2.38, 26.79], [-8.6, -5.06, 26.75], [-5.41, -5.13, 25.35], [-10.6, -3.44, 25.15], [-7.86, -5.83, 24.15], [-7.95, -3.24, 23.97], [-7.94, -8.14, 35.98], [-5.22, 2.34, 36.07], [-2.62, 0.29, 35.46], [-10.77, -5.85, 34.86], [-5.96, 2.98, 33.44], [-8.78, -7.43, 33.39], [-11.45, -5.28, 32.27], [-3.24, 0.79, 32.17], [-8.06, -8.03, 30.77], [-5.23, 2.39, 30.66], [-2.55, 0.21, 29.57], [-10.75, -5.85, 29.46], [-5.91, 2.95, 28.02], [-8.74, -7.47, 27.98], [-11.43, -5.27, 26.9], [-3.3, 0.81, 26.86], [-8.09, -8.09, 25.45], [-5.39, 2.47, 24.67], [-2.54, 0.16, 24.38], [-10.66, -5.94, 24.25]], "largest_force_eV_per_A": 0.06}, "run_times": ["structure search with the learned potential PET-MAD and D3 (256 atoms): 728 s on 16 vCPUs (Intel Xeon).", "r²SCAN+rVV10 potentials and edges of a bulk crystal in our DFT code (4 atoms): 3 s on 16 vCPUs (AMD EPYC).", "HSE06 band edges of a bulk crystal in our DFT code (4 atoms): 4 s on 16 vCPUs (AMD EPYC).", "r²SCAN+rVV10 relaxation of a slab in our DFT code, 3 runs (60 to 256 atoms): 59 to 909 s each on 16 vCPUs (AMD EPYC, Intel Xeon).", "r²SCAN+rVV10 single point of a slab in our DFT code (256 atoms): 289 s on 60 vCPUs (AMD EPYC).", "r²SCAN+rVV10 single point of a slab in our DFT code, 2 runs (60 to 196 atoms): 67 to 136 s each on 16 vCPUs (AMD EPYC)."]}